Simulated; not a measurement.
{"property": "segregation of a dopant, solute or vacancy to a planar fault", "host": "Ru", "host_structure": "hcp", "fault": "I2 stacking fault on (0 0 0 1)", "guest": "interstitial H", "series": ["Interstitials at the I2 stacking fault on (0 0 0 1) in hcp Ru"], "definition": "A segregation energy is that of the cell with the guest at a site, less that with it at the reference, 10.7 Å from the fault's middle. A negative one means that the fault binds the guest.", "method": "r²SCAN, with plane waves and PAW, in a fixed periodic cell of 144 sites, in which the faults lie 26 Å apart and the guest 9.4 Å from its images. The learned potential PET-MAD, which knows no charge, relaxed 13 starts, in the empty spheres near the fault and far from it. r²SCAN relaxed every atom from 6 starts, among them the potential's lowest forms, keeping each start's symmetry. The plane waves faded out smoothly about a cutoff of 510 eV, with Gaussian smearing of 0.2 eV, and energies are taken to zero width. It was relaxed on 4×4×1 k-points, and its energy is on 7×7×2. The DFT code's search for lower electronic states ran on each final structure, on the coarser mesh, and included magnetic ones. PBEsol and RPBE repeated the main sites as single points on r²SCAN's structures, at 480 and 480 eV. The structures were scaled by 0.996 for PBEsol and 1.011 for RPBE, which brings the pure host to that functional's own volume. There is no spin–orbit coupling, and no vibration or temperature. Neighbours are listed out to 3.22 Å, or to 1.22 times the nearest one's distance if that is more.", "known_errors": "These segregation energies haven't been checked against measurements. Wider or longer cells, or denser k-meshes, moved the energies of ten substitutional solutes in nonmagnetic elemental metals by 0.005 eV (5%) on average, and at most by 0.02. Larger cells weren't tried in compounds. A search with three times the starts and no symmetry changed one of 13 cases drawn at random, none of them an interstitial, by over 0.01 eV. That was Ni in TiN, by 0.06, which can leave its site in several directions. A metal's expansion is an estimate, corrected by the finer mesh's stress and a guessed stiffness, and can differ by 0.05 Å from its relaxed structure's.", "segregation_energy_on_the_lowest_site_found_in_the_fault's_own_layers_eV": {"r2SCAN": -0.183, "PBEsol": -0.182, "RPBE": -0.166}, "agreement": "The methods agree on the sign. They span 0.017, or 10% of their mean size.", "sites": [{"height_ang": 0.0, "segregation_energy_eV": {"r2SCAN": -0.183, "PBEsol": -0.182, "RPBE": -0.166}, "r2SCAN": {"neighbours_ang": "2 Ru at 1.957, 4 Ru at 1.969", "bader_charge_e": -0.21, "segregation_on_the_coarser_mesh_eV": -0.187}}, {"height_ang": -0.54, "segregation_energy_eV": {"r2SCAN": 0.073}, "r2SCAN": {"neighbours_ang": "1 Ru at 1.769, 3 Ru at 1.782, 2 Ru at 3.127, 1 Ru at 3.135, 2 Ru at 3.162, 5 Ru at 3.173, 2 Ru at 3.187", "bader_charge_e": -0.3, "segregation_on_the_coarser_mesh_eV": 0.072}}, {"height_ang": -2.09, "segregation_energy_eV": {"r2SCAN": -0.068}, "r2SCAN": {"neighbours_ang": "2 Ru at 1.903, 1 Ru at 1.910, 2 Ru at 1.978, 1 Ru at 1.984, 1 Ru at 3.216", "bader_charge_e": -0.22, "segregation_on_the_coarser_mesh_eV": -0.068}}, {"height_ang": -4.3, "segregation_energy_eV": {"r2SCAN": 0.038}, "r2SCAN": {"neighbours_ang": "3 Ru at 1.921, 3 Ru at 1.931", "bader_charge_e": -0.23, "segregation_on_the_coarser_mesh_eV": 0.039}}, {"height_ang": -10.7, "role": "the reference", "stands_at_eV": 0.0, "r2SCAN": {"neighbours_ang": "6 Ru at 1.931", "bader_charge_e": -0.23}}, {"height_ang": 12.25, "segregation_energy_eV": {"r2SCAN": 0.485}, "r2SCAN": {"neighbours_ang": "4 Ru at 1.736, 1 Ru at 2.615, 3 Ru at 3.158, 4 Ru at 3.173, 2 Ru at 3.180", "bader_charge_e": -0.28, "segregation_on_the_coarser_mesh_eV": 0.486}}], "relaxation_volume_at_the_reference_from_the_cell's_pressure_r2SCAN_ang3": 2.2, "clean_fault_r2SCAN": {"energy_mJ_per_m2": 661, "expansion_along_the_normal_ang": 0.08, "volume_for_each_site_ang3": 13.54}, "perfect_crystal_r2SCAN": {"space_group": "P6_3/mmc (194)", "unstrained_cell_to_which_the_indices_refer": {"a_ang": 2.704, "b_ang": 2.704, "c_ang": 4.263, "alpha": 90.0, "beta": 90.0, "gamma": 120.0}, "bulk_modulus_at_fixed_shape_and_sites_GPa": 338}, "structures_r2SCAN": {"about": "The atoms are those nearest the guest, in Å from it, with z along the fault's normal.", "cell_ang": [[8.113, -4.684, 0.0], [0.0, 9.368, 0.0], [-1.352, -0.781, 25.654]], "at_a_height_of_0.0_ang": ["H 0.000 0.000 0.000", "Ru 1.379 0.796 -1.137", "Ru -1.379 -0.796 1.137", "Ru -0.010 -1.607 -1.138", "Ru 1.397 -0.795 1.138", "Ru -1.397 0.795 -1.138", "Ru 0.010 1.607 1.138", "Ru 0.001 0.001 -3.258", "Ru -0.001 -0.001 3.258", "Ru 0.009 -3.126 1.120", "Ru 2.703 -1.571 -1.120", "Ru -2.703 1.571 1.120", "Ru -0.009 3.126 -1.120", "Ru 2.721 1.571 1.120", "Ru -2.721 -1.571 -1.120", "Ru 1.354 2.343 3.253", "Ru 2.706 0.001 3.253", "Ru -1.354 -2.343 -3.253", "Ru -2.706 -0.001 -3.253", "Ru 1.357 -2.342 -3.252", "Ru 1.350 -2.347 3.252", "Ru -1.350 2.347 -3.252", "Ru -1.357 2.342 3.252", "Ru 1.354 2.347 -3.253", "Ru 2.709 -0.001 -3.253", "Ru -1.354 -2.347 3.253", "Ru -2.709 0.001 3.253", "Ru 2.696 3.112 -1.116", "Ru -4.043 -0.779 1.116", "Ru 4.043 0.779 -1.116"], "at_the_reference": ["H 0.000 0.000 0.000", "Ru -1.381 -0.797 1.086", "Ru 0.001 1.595 1.086", "Ru 1.382 -0.797 1.086", "Ru -1.380 0.798 -1.090", "Ru 0.001 -1.594 -1.090", "Ru 1.383 0.798 -1.090", "Ru -2.711 -1.565 -1.072", "Ru 2.712 1.566 1.068", "Ru 0.000 -3.132 1.068", "Ru -2.712 1.566 1.068", "Ru 2.714 -1.565 -1.072", "Ru 0.001 3.133 -1.072", "Ru -0.003 1.564 -3.203", "Ru 1.353 -0.785 -3.203", "Ru -1.354 0.785 3.204", "Ru 0.003 -1.565 3.204", "Ru -1.360 -0.785 -3.203", "Ru 1.359 0.785 3.204", "Ru -2.705 -3.122 1.063", "Ru -4.056 -0.782 1.063", "Ru -2.704 3.122 -1.068", "Ru -1.350 3.904 1.063", "Ru 1.352 -3.903 -1.068", "Ru 2.706 -3.121 1.063", "Ru 4.057 0.783 -1.068", "Ru 2.707 3.122 -1.068", "Ru 2.705 1.562 -3.204", "Ru -2.706 -1.562 3.205", "Ru -0.003 -3.129 -3.204"]}, "run_times": ["r²SCAN relaxation of the perfect crystal, in the DFT code (2 atoms): 19 s on 8 vCPUs (AMD EPYC).", "r²SCAN relaxation of a fault, with single points of it and of the perfect crystal, in the DFT code (12 atoms): 246 s on 16 vCPUs (AMD EPYC).", "a search of a guest's sites and forms on the learned potential PET-MAD (144 atoms): 51 s on 16 vCPUs (AMD EPYC).", "r²SCAN runs of the wide cell without a guest, in the DFT code, 2 runs (144 atoms): 145 to 395 s each on 16 vCPUs (AMD EPYC).", "r²SCAN relaxation and single point of a guest at one site, in the DFT code, 6 runs (145 atoms): 2,411 to 2,563 s each on 16 vCPUs (AMD EPYC).", "PBEsol search for the perfect crystal's volume, in the DFT code (2 atoms): 7 s on 8 vCPUs (AMD EPYC).", "PBEsol single points on r²SCAN's structures, in the DFT code, 2 runs (145 atoms): 1,274 to 1,788 s each on 16 vCPUs (AMD EPYC).", "RPBE search for the perfect crystal's volume, in the DFT code (2 atoms): 9 s on 8 vCPUs (AMD EPYC).", "RPBE single points on r²SCAN's structures, in the DFT code, 2 runs (145 atoms): 1,391 to 1,867 s each on 16 vCPUs (AMD EPYC)."]}